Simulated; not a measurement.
{"property": "segregation of a dopant, solute or vacancy to a planar fault", "host": "ZnTe", "host_structure": "zinc-blende", "fault": "coherent twin boundary on (1 1 1)", "guest": "Ag on a site of Zn, at a charge of −1", "series": ["Guests on sites of Zn at the coherent twin boundary on (1 1 1) in zinc-blende ZnTe"], "definition": "A segregation energy is that of the cell with the guest at a site, less that with it at the reference, 8.4 Å from the fault's middle. A negative one means that the fault binds the guest. The twin is a rotated one, which keeps the crystal's polarity. The cell has a uniform background of opposite charge, and no free carriers. The record is for this charge alone, which needn't be the stable one. The fault is polar: in r²SCAN an electron's potential energy steps by −0.009 eV across it, as the height rises towards the cation face. So a negative guest lies 0.009 eV higher anywhere below the fault, until free carriers screen the step. Its energies are shifted to count from the crystal on the other side, with the repeated cell's own field taken out. Every method takes r²SCAN's step, so they agree more than they otherwise would.", "method": "r²SCAN, with plane waves and PAW, in a fixed periodic cell of 240 sites, in which the faults lie 18 Å apart and the guest 15.0 Å from its images. The learned potential PET-MAD, which knows no charge, relaxed 20 starts, with the guest or its neighbours pushed off each site. r²SCAN relaxed every atom, from each ideal site, shaken and without symmetry. The plane waves faded out smoothly about a cutoff of 420 eV, with Gaussian smearing of 0.01 eV, and energies are taken to zero width. The k-mesh was 2×2×1, shifted off Γ. The DFT code's search for lower electronic states ran on each final structure, and included magnetic ones. HSE06 and PBEsol repeated the main sites as single points on r²SCAN's structures, at 330 and 330 eV. The structures were scaled by 0.992 for PBEsol, which brings the pure host to that functional's own volume. There is no spin–orbit coupling, and no vibration or temperature. Neighbours are listed out to 3.23 Å, or to 1.22 times the nearest one's distance if that is more.", "known_errors": "No segregation energy has been checked against a measurement. Wider or longer cells moved ten guests' energies by 0.003 eV (3%) on average, and at most by 0.019. A search with about three times the starts, and harder shakes, changed one of 32 cases drawn at random by over 0.01 eV: an interstitial H, by 0.08. None of those guests had a lone pair.", "segregation_energy_on_the_site_nearest_the_fault's_middle_eV": {"r2SCAN": -0.002, "HSE06": -0.001, "PBEsol": 0.001}, "agreement": "Every method is within 0.01 of zero.", "sites": [{"height_ang": -1.33, "segregation_energy_eV": {"r2SCAN": -0.002, "HSE06": -0.001, "PBEsol": 0.001}, "r2SCAN": {"without_the_guest": {"stacking": "hexagonal", "neighbours_ang": "3 Te at 2.649, 1 Te at 2.657", "bader_charge_e": 0.61}, "neighbours_ang": "4 Te at 2.745", "move_off_the_site_ang": 0.02, "bader_charge_e": 0.12, "gap_on_a_mesh_that_misses_the_band_edges_eV": 2.08}}, {"height_ang": 2.22, "segregation_energy_eV": {"r2SCAN": 0.004, "HSE06": 0.004, "PBEsol": 0.005}, "r2SCAN": {"without_the_guest": {"stacking": "cubic", "neighbours_ang": "4 Te at 2.648", "bader_charge_e": 0.61}, "neighbours_ang": "1 Te at 2.737, 3 Te at 2.747", "move_off_the_site_ang": 0.01, "bader_charge_e": 0.12, "gap_on_a_mesh_that_misses_the_band_edges_eV": 2.09}}, {"height_ang": -4.86, "segregation_energy_eV": {"r2SCAN": 0.01}, "r2SCAN": {"without_the_guest": {"stacking": "cubic", "neighbours_ang": "4 Te at 2.648", "bader_charge_e": 0.61}, "neighbours_ang": "4 Te at 2.740", "move_off_the_site_ang": 0.0, "bader_charge_e": 0.12, "gap_on_a_mesh_that_misses_the_band_edges_eV": 2.09}}, {"height_ang": 5.74, "segregation_energy_eV": {"r2SCAN": 0.001}, "r2SCAN": {"without_the_guest": {"stacking": "cubic", "neighbours_ang": "4 Te at 2.648", "bader_charge_e": 0.61}, "neighbours_ang": "4 Te at 2.740", "move_off_the_site_ang": 0.01, "bader_charge_e": 0.12, "gap_on_a_mesh_that_misses_the_band_edges_eV": 2.1}}, {"height_ang": -8.39, "role": "the reference", "stands_at_eV": 0.009, "r2SCAN": {"without_the_guest": {"stacking": "cubic", "neighbours_ang": "4 Te at 2.648", "bader_charge_e": 0.61}, "neighbours_ang": "4 Te at 2.740", "move_off_the_site_ang": 0.0, "bader_charge_e": 0.12, "gap_on_a_mesh_that_misses_the_band_edges_eV": 2.1}}], "clean_fault_r2SCAN": {"energy_mJ_per_m2": 10.8, "expansion_along_the_normal_ang": 0.017, "volume_for_each_site_ang3": 28.6}, "perfect_crystal_r2SCAN": {"space_group": "F-43m (216)", "unstrained_cell_to_which_the_indices_refer": {"a_ang": 6.114, "b_ang": 6.114, "c_ang": 6.114, "alpha": 90.0, "beta": 90.0, "gamma": 90.0}, "bulk_modulus_at_fixed_shape_and_sites_GPa": 50, "unstrained_gap_eV": 1.8}, "structures_r2SCAN": {"about": "The atoms are those nearest the guest, in Å from it, with z along the fault's normal.", "cell_ang": [[12.97, -7.488, 0.0], [0.0, 14.977, 0.0], [0.0, 0.0, 35.335]], "at_a_height_of_-1.33_ang": ["Ag 0.000 0.000 0.000", "Te 2.233 1.290 -0.938", "Te 0.000 -2.579 -0.938", "Te -2.234 1.290 -0.938", "Te 0.000 0.000 2.747", "Zn 2.144 1.238 3.550", "Zn 0.000 -2.476 3.550", "Zn -2.145 1.238 3.550", "Zn 2.194 3.732 -0.043", "Zn 4.329 0.035 -0.043", "Zn -2.135 -3.766 -0.043", "Zn 2.135 -3.766 -0.043", "Zn -4.329 0.035 -0.043", "Zn -2.194 3.732 -0.043", "Zn 2.191 1.265 -3.536", "Zn 0.000 -2.530 -3.536", "Zn -2.191 1.265 -3.536"], "at_the_reference": ["Ag 0.000 0.000 0.000", "Te 2.235 1.290 -0.922", "Te 0.000 -2.581 -0.921", "Te -2.235 1.290 -0.921", "Te 0.000 0.000 2.741", "Zn -2.143 -1.237 3.543", "Zn 2.143 -1.237 3.543", "Zn 0.000 2.474 3.543", "Zn 2.192 3.733 -0.031", "Zn 4.329 0.032 -0.031", "Zn -2.137 -3.765 -0.031", "Zn 2.137 -3.765 -0.031", "Zn -4.329 0.032 -0.031", "Zn -2.192 3.733 -0.031", "Zn 2.191 1.265 -3.520", "Zn 0.000 -2.530 -3.521", "Zn -2.192 1.265 -3.520"]}, "run_times": ["r²SCAN relaxation of the perfect crystal, in the DFT code (2 atoms): 9 s on 8 vCPUs (AMD EPYC).", "r²SCAN relaxation of a fault, with single points of it and of the perfect crystal, in the DFT code, 2 runs (20 to 40 atoms): 104 to 826 s each on 16 vCPUs (Intel Xeon).", "a search of a guest's sites and forms on the learned potential PET-MAD (240 atoms): 84 s on 16 vCPUs (Intel Xeon).", "r²SCAN runs of the wide cell without a guest, in the DFT code, 2 runs (240 atoms): 84 to 395 s each on 16 vCPUs (AMD EPYC).", "r²SCAN relaxation and single point of a guest at one site, in the DFT code, 5 runs (240 atoms): 1,272 to 3,154 s each on 16 vCPUs (AMD EPYC, Intel Xeon).", "HSE06 single points on r²SCAN's structures, in the DFT code (240 atoms): 139 s on one H100.", "PBEsol search for the perfect crystal's volume, in the DFT code (2 atoms): 5 s on 8 vCPUs (AMD EPYC).", "PBEsol single points on r²SCAN's structures, in the DFT code, 3 runs (240 atoms): 414 to 470 s each on 16 vCPUs (AMD EPYC, Intel Xeon 6975P-C)."]}